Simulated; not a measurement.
{"formula": "Ca4AlSi3", "space_group": "Pmm2", "property": "plasma frequency and Fermi velocity", "method": {"name": "r²SCAN", "program": "The DFT code and BoltzTraP2 26.3.1", "known_error": "In our tests on 28 metals, its plasma frequencies missed the measured ones by 13% in the median and were mostly too high, most of all in the magnets Fe and FeSn, at 1.7 and 2.6 times the measured."}, "notes": ["BoltzTraP2 interpolated the bands from 456 irreducible k-points. The sums over the Fermi surface are at 300 K, without spin–orbit coupling. The plasma frequency is Drude's, unscreened. All electrons are taken to have one mean free path λ, which isn't calculated. Correlations that make electrons heavier are left out."], "values": {"plasma_frequency_eV": 2.42, "rms_fermi_velocity_1e5_m_per_s": 5.07, "resistivity_times_mean_free_path_1e-16_ohm_m2": 44.7, "lowest_plasma_frequency_eV": 0.68, "highest_plasma_frequency_eV": 3.32, "resistivity_times_mean_free_path_along_best_axis_1e-16_ohm_m2": 23.4, "resistivity_times_mean_free_path_along_worst_axis_1e-16_ohm_m2": 358}, "structure": {"cell": {"a": 4.031, "b": 4.534, "c": 10.891}, "sites": [["Ca", "1a", 0, 0, 0], ["Ca", "1b", 0, 0.5, 0.4884], ["Ca", "1c", 0.5, 0, 0.2696], ["Ca", "1d", 0.5, 0.5, 0.7744], ["Al", "1a", 0, 0, 0.6953], ["Si", "1b", 0, 0.5, 0.1995], ["Si", "1c", 0.5, 0, 0.5578], ["Si", "1d", 0.5, 0.5, 0.0681]], "relaxed_in": "r²SCAN", "starting_structure": "a guess, made by putting other elements into a known structure and scaling its cell"}, "ground_state": {"method": "r²SCAN", "program": "dft", "energy_above_hull_meV_per_atom": 11, "magnetic_order": "none"}, "notes_on_the_results": {"notes": ["The plasma frequency is 3.32 eV along b, 2.48 along a and 0.68 along c, with a root mean square of 2.42. On their own k-mesh, these sums have 0.22 states per eV and atom at the Fermi level.", "The resistivity times λ is 23.4 × 10⁻¹⁶ Ω m² along b, 46.5 along a and 358 along c, with a harmonic mean of 44.7."]}, "run_times": {"this_property": ["r²SCAN single point with band energies (8 atoms, 240 k-points, bands at 72 k-points): 17 s on 4 vCPUs (AMD EPYC).", "r²SCAN single point with band energies, 4 runs (8 atoms, 240 k-points): from 7 s (bands at 195 k-points) to 12 s (bands at 456 k-points) on 16 vCPUs (AMD EPYC), summing to 40 s.", "BoltzTraP2, band interpolation and Boltzmann transport, 3 runs (8 atoms, 4 bands): from 3 s (195 irreducible k-points) to 4 s (456 irreducible k-points) on 4 vCPUs (AMD EPYC), summing to 11 s.", "Together these used 13 vCPU-minutes."]}}